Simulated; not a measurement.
{"property": "nucleation of a metal on a surface: a small cluster, flat against heaped", "metal": "Pd", "atoms": 6, "substrate": "bare β-Mo₂N(001)", "series": ["Pd clusters on bare β-Mo₂N(001), by the number of atoms", "Clusters of 6 atoms on bare β-Mo₂N(001), by the metal", "Clusters of 6 Pd atoms, by the substrate"], "slab": "The slab was cut from the bulk crystal, with 4 atomic layers. The lowest 2 are held at the bulk's places. Its cell has 96 atoms. In r²SCAN+rVV10 this slab is slightly lower with weak magnetic moments, which may be an artefact of the functional.", "method": "Plane-wave PAW DFT, with a dipole correction, a 3×3 k-mesh and 0.15 eV of Gaussian smearing, from which the energies are extrapolated to none. PBEsol (cutoff 510 eV) chose the structures. r²SCAN+rVV10 (510 eV) and RPBE (510 eV) relaxed those again wherever they give a value, with no wider search. All are on r²SCAN+rVV10's lattice. In the DFT code each final energy had a search for lower electronic states with collinear spins, which doesn't try every magnetic order. There is no spin–orbit, zero-point or thermal term, and no vibrations were calculated. The free atom is in each method's lowest state, which needn't be the real atom's.", "search": "The learned potentials PET-MAD-S v1.6.0 and PET-OMat-S v1.0.0 (with D3) and a third one relaxed 490 random, grown and altered starts, and any that split or came within 4.3 Å of its periodic image was dropped. PBEsol at 450 eV on a 2×2 k-mesh shifted off Γ began to relax 20 of their low structures, and went on with 6, of which 3 had the full settings. A potential also chose some of the relaxations' steps, but every structure here ends on DFT's own forces (at most 0.06 eV/Å, or 0.08 in the other relaxed methods).", "definitions": "A cluster is heaped if an atom sits on top of others, or stands over 1.2 Å above one and clearly further from the slab, so an upright one counts. Any other is called flat, and can be tilted, puckered or even three-dimensional. Either may be a saddle. One under which a bond of the slab has parted counts apart, as reacted. Reactions, alloying and defects weren't searched for. But for their difference, the energies are of the lower of flat and heaped, and a positive binding is a gain.", "known_errors": "This method missed our own marks against measurements. In r²SCAN+rVV10, dimers' binding on metals had a median error of 47% (0.09 eV; always guessing the measured median gives 34%), too strong in 6 of 14, with the right sign in 10 of 11 changes over 0.1 eV. Lone atoms' binding, nearly all on metals, had a median error of 26% (0.53 eV; always guessing the measured median gives 15%), too strong in 21 of 26, with the right sign in 48 of 62 changes over 0.1 eV. Whether the flat cluster of six is the lower gave the observed wetting in 50 of 59 pairs, and wrongly said 'wets' in 9 and 'does not wet' in 0, while guessing that metals alone are wetted gets 50. No nitride, silica or passivated face was among these. A search of twice the effort from another seed, on 25 random pairs of this sort, ended over 0.1 eV lower for 8 of 129 structures and as much higher for 1 (by at most 1.2 eV, or 11% of that one's binding against free atoms). It found 6 forms that the first hadn't, and missed 3. With a denser mesh (and a metal one layer thicker) or a wider sheet, the binding per atom of 12 clusters of four against free atoms moved by at most 0.09 eV (2%). Heaped less flat moved by at most 0.11 eV (10% of its mean size), but for one case whose new search missed the lowest heap, by 2.0 eV.", "doubts": ["Bulk Pd is magnetic in r²SCAN+rVV10 and RPBE, which the real metal isn't.", "Some of these results are doubtful; see the notes after them."], "energies_eV": {"heaped less flat, for the whole cluster (positive if flat is lower)": {"PBEsol": 1.0, "r²SCAN+rVV10": 1.07, "RPBE": 0.92}, "binding per atom, against lone adatoms": {"PBEsol": -0.08, "r²SCAN+rVV10": -0.04, "RPBE": -0.17}, "binding of the last atom, against a lone adatom": {"PBEsol": -0.68, "r²SCAN+rVV10": -0.64, "RPBE": -0.83}, "energy per atom over the bulk metal": {"PBEsol": 0.06, "r²SCAN+rVV10": 0.09, "RPBE": -0.07}, "binding per atom, against free atoms": {"PBEsol": 4.39, "r²SCAN+rVV10": 4.35, "RPBE": 3.16}, "binding against two clusters, of 4 and 2 atoms": {"PBEsol": 0.69}, "binding against two clusters, of 3 and 3 atoms": {"PBEsol": 0.66, "r²SCAN+rVV10": 0.79, "RPBE": 0.49}}, "agreement_on_the_sign": {"heaped less flat, for the whole cluster (positive if flat is lower)": "all 3 methods agree", "binding per atom, against lone adatoms": "too close to tell, as a value is within 0.04 eV of zero"}, "structures_in_PBEsol": {"surface_cell_ang": [[12.01, 0.0], [0.0, 12.01]], "flat": {"shape": "planar", "raised_atoms": 0, "distances_between_neighbours_ang": [2.64, 2.64, 2.78, 2.78, 2.97, 2.97, 2.98], "each_atom's_nearest_in_the_slab_ang": ["N 2.19", "Mo 2.64, Mo 2.67, Mo 2.75, Mo 2.86", "N 2.18", "Mo 2.61, Mo 2.64, Mo 2.83, Mo 2.96", "Mo 2.64, Mo 2.68, Mo 2.75, Mo 2.85", "Mo 2.61, Mo 2.64, Mo 2.83, Mo 2.96"], "heights_over_the_clean_slab's_highest_atom_but_H_ang": [1.77, 1.44, 1.9, 1.49, 1.44, 1.49], "largest_move_of_a_slab_atom_but_H_ang": 0.38, "bader_charge_e": -2.03, "atoms'_Hirshfeld_moments_muB": [0.0, 0.0, 0.0, 0.0, 0.0, 0.0], "moment_of_the_cell_muB": 0.0, "work_function_eV": 4.38, "binding_within_the_cluster_lifted_off_and_frozen_eV": 8.47, "binding_of_that_frozen_cluster_to_the_slab_eV": 17.84, "distance_to_its_periodic_image_ang": 6.3, "atoms_from_its_middle_ang": ["Pd -0.19 0.19 0.18", "Pd -0.62 -2.54 -0.15", "Pd 1.91 -1.92 0.31", "Pd -3.13 0.52 -0.10", "Pd 2.54 0.61 -0.15", "Pd -0.52 3.13 -0.10"], "nearest_slab_atoms_ang": ["N 2.64 -2.64 -1.62", "N -0.47 0.47 -1.97", "Mo 1.03 -1.02 -1.93", "Mo -2.07 -1.12 -1.83", "Mo 1.12 2.07 -1.83", "Mo -1.96 1.96 -1.97", "Mo -1.92 -4.04 -1.93", "Mo 4.05 1.93 -1.93", "Mo 4.00 -0.99 -1.84", "Mo 1.00 -3.99 -1.84", "Mo -4.87 1.89 -1.86", "Mo -1.89 4.87 -1.86", "Mo -4.90 -0.99 -1.92", "Mo 0.99 4.90 -1.92", "N -3.52 -2.62 -1.60", "N 2.62 3.52 -1.60", "N -3.50 3.50 -1.63", "N -0.45 -5.57 -1.62", "N 5.57 0.45 -1.62"]}, "heaped": {"shape": "three-dimensional", "raised_atoms": 1, "distances_between_neighbours_ang": [2.53, 2.55, 2.75, 2.76, 2.77, 2.78, 2.81, 2.83, 2.87], "each_atom's_nearest_in_the_slab_ang": ["Mo 2.66, Mo 2.70, Mo 2.77, Mo 2.85", "Mo 2.69, Mo 2.73, Mo 2.75, Mo 2.79", "Mo 3.69", "Mo 2.64, Mo 2.68, Mo 2.76, Mo 2.85", "N 2.07", "N 2.02"], "heights_over_the_clean_slab's_highest_atom_but_H_ang": [1.51, 1.5, 3.4, 1.46, 1.7, 1.72], "largest_move_of_a_slab_atom_but_H_ang": 0.36, "bader_charge_e": -1.66, "atoms'_Hirshfeld_moments_muB": [0.0, 0.0, 0.0, 0.0, 0.0, 0.0], "moment_of_the_cell_muB": 0.0, "work_function_eV": 4.33, "binding_within_the_cluster_lifted_off_and_frozen_eV": 10.68, "binding_of_that_frozen_cluster_to_the_slab_eV": 14.64, "distance_to_its_periodic_image_ang": 6.3, "atoms_from_its_middle_ang": ["Pd -1.18 -2.16 -0.37", "Pd 1.71 0.70 -0.38", "Pd 0.22 -0.69 1.51", "Pd -1.21 3.51 -0.42", "Pd -1.09 0.69 -0.18", "Pd 1.56 -2.04 -0.16"], "nearest_slab_atoms_ang": ["N 1.95 -2.46 -2.09", "N -1.22 0.70 -2.24", "Mo 0.42 2.30 -2.12", "Mo -2.73 -0.91 -2.14", "Mo -2.68 2.21 -2.25", "Mo 0.28 -0.78 -2.17", "Mo 3.31 -0.70 -2.13", "Mo -2.65 5.13 -2.14", "Mo 0.20 -3.79 -2.13", "Mo 3.25 2.13 -2.21", "Mo 0.26 5.15 -2.22", "Mo -2.65 -3.78 -2.20", "Mo 3.35 -3.86 -2.28", "N -4.23 3.70 -1.91"]}}, "lone_adatom": {"binding_against_the_free_atom_eV": {"PBEsol": 4.47, "r²SCAN+rVV10": 4.39, "RPBE": 3.34}, "in_PBEsol": {"each_atom's_nearest_in_the_slab_ang": ["Mo 2.69, Mo 2.69, Mo 2.75, Mo 2.75"], "heights_over_the_clean_slab's_highest_atom_but_H_ang": [1.45], "largest_move_of_a_slab_atom_but_H_ang": 0.06, "bader_charge_e": -0.52, "atoms'_Hirshfeld_moments_muB": [0.0], "moment_of_the_cell_muB": 0.0, "work_function_eV": 3.97}}, "free_atom's_unpaired_electrons": {"PBEsol": 0.0, "r²SCAN+rVV10": 0.0, "RPBE": 0.0}, "bulk_metal_cohesive_energy_eV": {"PBEsol": 4.44, "r²SCAN+rVV10": 4.44, "RPBE": 3.09}, "clean_slab_in_PBEsol": {"work_function_eV": 3.91}, "other_runs": "Those of the lone adatom, the clean slab and the other references are in this pair's record of two atoms, and each smaller cluster's in its own.", "notes_on_the_results": {"doubts": ["With 2 Pd a reacted structure lies lower in PBEsol, so the intact ones that the energies use are only metastable.", "The clean slab is magnetic in r²SCAN+rVV10, which may be an artefact, and the energies there include whatever of that magnetism the metal quenches."]}, "run_times": ["relaxations with a learned potential, and not DFT, 5 runs (102 atoms): 1 to 40 s each on one shared H100.", "search for a cluster's structures on the learned potential PET-MAD-S v1.6.0 (102 atoms): 846 s on 8 vCPUs (AMD EPYC).", "search for a cluster's structures on the learned potential PET-OMat-S v1.0.0 (102 atoms): 513 s on 8 vCPUs (AMD EPYC).", "PBEsol points of a first look at a cluster, in the DFT code, 7 runs (102 atoms): 78 to 201 s each on 8 vCPUs (AMD EPYC, AMD EPYC 9755).", "PBEsol points of a first look at a cluster (first steps chosen on PET-MAD-S v1.6.0, corrected to them), in the DFT code, 8 runs (102 atoms): 90 to 192 s each on 8 vCPUs (AMD EPYC, AMD EPYC 9755, Intel Xeon).", "PBEsol points of a first look at a cluster (first steps chosen on PET-OMat-S v1.0.0, corrected to them), in the DFT code, 5 runs (102 atoms): 117 to 175 s each on 8 vCPUs (AMD EPYC, AMD EPYC 9755).", "PBEsol points that relax a cluster (first steps chosen on PET-OMat-S v1.0.0, corrected to them), in the DFT code, 3 runs (102 atoms): 330 to 675 s each on 8 vCPUs (Intel Xeon).", "PBEsol points that relax a cluster (first steps chosen on PET-MAD-S v1.6.0, corrected to them), in the DFT code, 2 runs (102 atoms): 140 to 246 s each on 8 vCPUs (AMD EPYC).", "PBEsol points that relax a cluster, in the DFT code (102 atoms): 124 s on 8 vCPUs (AMD EPYC).", "PBEsol points that relax a cluster, with the search for lower states (first steps chosen on PET-OMat-S v1.0.0, corrected to them), in the DFT code, 2 runs (102 atoms): 506 to 586 s each on 32 vCPUs (AMD EPYC).", "PBEsol points that relax a cluster, with the search for lower states, in the DFT code (102 atoms): 458 s on 32 vCPUs (AMD EPYC).", "r²SCAN+rVV10 points that relax a cluster, with the search for lower states (first steps chosen on PET-OMat-S v1.0.0, corrected to them), in the DFT code (102 atoms): 1,119 s on 32 vCPUs (AMD EPYC).", "RPBE points that relax a cluster, with the search for lower states (first steps chosen on PET-OMat-S v1.0.0, corrected to them), in the DFT code (102 atoms): 518 s on 32 vCPUs (AMD EPYC).", "PBEsol single points of a cluster lifted off its slab, with the search for lower states, in the DFT code, 2 runs (6 atoms): 82 to 107 s each on 8 vCPUs (Intel Xeon).", "r²SCAN+rVV10 points that relax a cluster, with the search for lower states, in the DFT code (102 atoms): 1,032 s on 32 vCPUs (AMD EPYC).", "RPBE points that relax a cluster, with the search for lower states, in the DFT code (102 atoms): 1,091 s on 32 vCPUs (AMD EPYC)."]}